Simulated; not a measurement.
{"material": "R-3 MnTiO₃(01-12) on Pnnm FeP₂(001)", "family": "junctions of semiconductors and insulators", "design": {"substrate": "FeP2", "film": "MnTiO3", "fit": 1}, "method": "One abrupt interface between two stoichiometric slabs in vacuum, at 0 K, with the film strained to the substrate. Indices are on the axes of each space group's standard setting. Each crystal was relaxed beforehand in r²SCAN+rVV10 in VASP. The learned potential PET-MAD ranked its faces and endings, and with D3 chose the arrangement, and but for magnetic metals and some other magnets set the film's thinning and inner displacements and each slab's far face, which DFT holds as they are. r²SCAN+rVV10 in our DFT code (PAW, 480 eV, dipole correction) relaxed up to 6 Å on each side of the interface, and the same atoms of each slab alone, for up to three pairs of endings. The values are those of the pair with the highest work of separation less the cost of its two cuts, which is the potential's less what the bare slabs gain in DFT. Band edges are those of the unstrained bulk crystals in HSE06, plus any spin–orbit shift from r²SCAN in VASP, lined up by the atoms' potentials in each slab's middle, and followed to the interface along any field there.", "check_against_measurements": {"summary": "The valence offsets were compared with published measurements on 103 pairs, whatever face was measured, and the conduction offsets on 40, many of them derived from measured gaps. They were 0.91 and 0.93 eV off (root mean square). Half of the valence offsets were within 0.38 eV, but 19 missed by over 1 eV, and the worst by 3.9 eV. Sorted afterwards, those with a face that is said to be made neutral by a partly filled plane, or with a warning of a field, did no better than predicting no change, and those with a gap of over 6 eV were about 1.2 eV off. The work and the dipole are unchecked. About a fifth of the library was added after this comparison: most of its magnets, ordered alloys and semimetals, every crystal of over 24 atoms, and those with Pr, Nd or a noble gas.", "properties": {"valence offset": {"bar": "missed, with a mean error in a change of 0.92 eV, against a bar of 0.35 and 1.76 for predicting no change", "least_change_taken_as_resolved": "0.95 eV"}, "conduction offset": {"bar": "missed, with a mean error in a change of 0.70 eV, against a bar of 0.35 and 1.42 for predicting no change", "least_change_taken_as_resolved": "0.95 eV"}}}, "known_limit": "Our DFT code often warns that a k-mesh, which is shifted off Γ, lacks the crystal's symmetry. For 107 bulk crystals with that warning, the HSE06 gaps were within 0.1 eV of VASP's. Its effect on the slabs is untested.", "warnings": ["HSE06 can miss a magnet's gap by over 1 eV. It makes those of iron(III)'s and chromium(III)'s oxides too wide, and those of manganese(II)'s compounds too narrow.", "Nothing tests how far the two crystals would react in time, or whether this interface could be grown. Other faces, endings or oxygen contents can give very different values."], "caution": "Some of these results are doubtful; see the notes after them.", "substrate": {"formula": "FeP2", "space_group": "Pnnm", "lattice_lengths_A": [4.918, 5.621, 2.711], "face": "(001)", "cells_in_the_ending": 1, "outer_planes_before_relaxing": "FeP₂, FeP₂ at 1.4 Å, FeP₂ at 2.7 Å", "on_the_relaxed_bare_face": "each element's outermost atom lies at a depth of 0.0 Å for P and 0.0 Å for Fe", "hse06_gap_eV": 1.61, "r2scan_rvv10_gap_without_spin_orbit_coupling_eV": 0.68, "spin_orbit_coupling_included": false, "bare_ionisation_energy_eV": 5.74, "bare_electron_affinity_eV": 4.13}, "film": {"formula": "MnTiO3", "space_group": "R-3", "lattice_lengths_A": [5.113, 5.113, 14.144], "face": "(01-12)", "cells_in_the_ending": 1, "outer_planes_before_relaxing": "O₂, MnTi at 0.4 Å, O₂ at 1.2 Å, MnTiO at 2.1 Å", "on_the_relaxed_bare_face": "each element's outermost atom lies at a depth of 0.0 Å for O, 0.4 Å for Mn and 0.6 Å for Ti", "space_group_note": "The group is that without the spins. The cell was relaxed in a magnetic order of lower symmetry.", "note": "The lattice lengths are the unstrained crystal's, and the bare levels the strained film's.", "hse06_gap_eV": 3.36, "r2scan_rvv10_gap_without_spin_orbit_coupling_eV": 1.86, "spin_orbit_coupling_included": false, "bare_ionisation_energy_eV": 6.0, "bare_electron_affinity_eV": 2.64}, "fit": "1 cell of MnTiO₃(01-12) on 1 of FeP₂(001), with [2-1-10] along [100], in 27.6 Å² and 101 atoms; the film is strained by +1.1% and −3.8% in the plane and +1.7% along its normal", "values": {"valence_offset_eV": -1.29, "conduction_offset_eV": 0.45, "work_of_separation_J_per_m2": 1.89, "shortest_distance_across_A": 1.71, "interface_dipole_eV": -1.03, "alignment": "straddling (type I), with the lower conduction edge in FeP₂ and the higher valence edge in FeP₂"}, "standard_errors": {}, "definitions": {"valence_offset_eV": "The film's valence edge less the substrate's.", "conduction_offset_eV": "The film's conduction edge less the substrate's.", "work_of_separation_J_per_m2": "The energy to part the interface into two relaxed slabs, with the film still strained.", "shortest_distance_across_A": "The shortest distance between an atom of the substrate and one of the film.", "interface_dipole_eV": "How far joining raises the film's levels against the substrate's, from where a common vacuum level puts them."}, "search": ["the learned potential PET-MAD, with D3's dispersion, relaxed 32 placings, and has a work of separation of 1.81 J/m² for this one", "FeP₂ ends, before relaxing and in one cell of its face, in FeP₂, FeP₂ at 1.4 Å, FeP₂ at 2.7 Å", "MnTiO₃ ends, before relaxing and in one cell of its face, in O₂, MnTi at 0.4 Å, O₂ at 1.2 Å, MnTiO at 2.1 Å", "the potential has no spin, and was given Mg in place of Mn"], "other_endings": [], "bonding": "shortest distance across 1.71 Å (O–P, the film's atom first); contacts within 1.17 times their covalent radii and 0.7 Å of both atoms' shortest: O–P 3.6 per nm² at 1.71 Å, O–Fe 3.6 per nm² at 1.86 Å, Ti–P 3.6 per nm² at 2.28 Å", "magnetism": ["bulk MnTiO₃ is antiferromagnetic, with 4.4 µB on Mn, which came lowest from 8 collinear starts in VASP's r²SCAN before it was relaxed, though another nearly ties with it; longer and non-collinear orders weren't tried, and the real crystal's may differ", "in our DFT code's spheres, which differ from VASP's, its magnetic atoms nearest the interface have 4.0 µB on Mn, against 3.9 µB on Mn at the bare face; inside the slab they have 4.0 µB on Mn", "MnTiO₃'s cells are counted as magnetic ones, and its slab's moments needn't cancel", "with spins started as in the bulk, the joined cell has 1.7 µB, and its parts 0.0"], "moments_of_the_structures_atoms_bohr_magnetons": [1.89, -0.05, -0.05, -0.27, -0.01, -0.01, -0.13, 0.01, 0.01, 0.07, 0.0, 0.0, 0.04, -0.0, -0.0, -0.03, 0.0, 0.0, -0.01, 0.0, 0.0, 0.01, -0.0, -0.0, 0.01, -0.0, -0.0, -0.0, -0.0, 0.0, -0.01, 0.0, 0.0, -0.01, 0.0, 0.0, 0.04, -0.0, -0.0, 0.01, -0.0, 0.0, -0.11, 0.0, 0.0, -0.14, -0.01, -0.02, 0.38, -0.01, -0.01, 0.01, -0.02, -3.85, -0.08, 0.01, 0.01, -0.02, 3.94, 0.0, -0.01, 0.0, 0.0, -3.91, -0.02, 0.0, -0.0, 0.02, 3.98, -0.01, 0.0, -0.0, 0.0, -3.98, -0.02, 0.0, -0.0, 0.02, 3.98, -0.01, 0.0, -0.01, 0.0, -3.99, -0.02, 0.0, -0.0, 0.01, 3.99, -0.0, 0.0, 0.0, 0.01, -3.97, 0.0, 0.01, -0.01, -0.0, 3.95, 0.02, 0.03], "structure": {"cell_A": [[4.918, 0.0, 0.0], [0.0, 5.621, 0.0], [0.0, 0.0, 53.76]], "symbols": "Fe P P Fe P P Fe P P Fe P P Fe P P Fe P P Fe P P Fe P P Fe P P Fe P P Fe P P Fe P P Fe P P Fe P P Fe P P Fe P P Fe P P O O Mn Ti O O Ti Mn O O O O Mn Ti O O Ti Mn O O O O Mn Ti O O Ti Mn O O O O Mn Ti O O Ti Mn O O O O Mn Ti O O Ti Mn O O", "substrate_atoms": 51, "positions_from_the_learned_potential_A": [[0.0, 0.0, 6.61], [4.13, 3.6, 6.59], [0.8, 2.02, 6.59], [2.46, 2.81, 7.82], [1.62, 4.89, 7.79], [3.3, 0.74, 7.79], [0.0, 0.0, 9.22], [4.08, 3.56, 9.19], [0.84, 2.07, 9.19], [2.46, 2.81, 10.54], [1.62, 4.89, 10.53], [3.3, 0.73, 10.53], [0.0, 0.0, 11.88], [4.08, 3.55, 11.88], [0.84, 2.08, 11.88], [2.46, 2.81, 13.23], [1.62, 4.89, 13.23], [3.3, 0.73, 13.23], [0.0, 0.0, 14.59], [4.08, 3.55, 14.59], [0.84, 2.08, 14.59], [2.46, 2.81, 15.94], [1.62, 4.89, 15.94], [3.3, 0.73, 15.94], [0.0, 0.0, 17.3], [4.08, 3.55, 17.3], [0.84, 2.08, 17.3], [2.46, 2.81, 18.66], [1.62, 4.89, 18.66], [3.3, 0.73, 18.66], [0.0, 0.0, 20.01], [4.08, 3.55, 20.01], [0.84, 2.08, 20.01], [2.46, 2.81, 21.37], [1.62, 4.89, 21.37], [3.3, 0.73, 21.37], [0.0, 0.0, 22.72], [4.08, 3.55, 22.72], [0.84, 2.08, 22.72], [2.46, 2.81, 24.04], [1.61, 4.89, 24.08], [3.3, 0.73, 24.08], [4.92, 5.62, 25.41], [4.07, 3.54, 25.38], [0.84, 2.06, 25.39], [2.44, 2.8, 26.7], [1.61, 4.88, 26.82], [3.32, 0.73, 26.89], [0.05, 5.57, 28.14], [4.02, 3.54, 28.0], [0.87, 2.09, 28.15], [1.71, 3.04, 47.17], [0.84, 0.13, 47.06], [0.08, 2.03, 46.75], [2.22, 4.69, 46.66], [3.43, 0.71, 46.17], [3.97, 3.7, 46.02], [4.75, 5.23, 45.29], [2.49, 2.29, 45.29], [1.59, 4.45, 44.93], [0.66, 1.56, 44.82], [4.17, 5.35, 43.53], [3.24, 2.5, 43.39], [2.4, 4.46, 43.08], [4.89, 1.7, 43.12], [0.9, 3.16, 42.4], [1.47, 0.5, 42.3], [2.4, 1.95, 41.53], [4.89, 4.82, 41.53], [4.04, 1.14, 41.29], [3.08, 3.96, 41.07], [1.75, 2.07, 39.8], [0.79, 4.9, 39.59], [4.86, 1.22, 39.35], [2.43, 4.09, 39.34], [3.36, 5.53, 38.58], [3.93, 2.88, 38.48], [4.86, 4.32, 37.71], [2.43, 1.58, 37.71], [1.58, 3.51, 37.47], [0.62, 0.72, 37.25], [4.21, 4.45, 35.98], [3.25, 1.66, 35.77], [2.4, 3.59, 35.53], [4.89, 0.84, 35.53], [0.91, 2.28, 34.79], [1.49, 5.27, 34.69], [2.41, 1.09, 33.97], [4.91, 3.96, 33.97], [4.06, 0.31, 33.67], [3.12, 3.11, 33.58], [1.72, 1.29, 32.25], [0.78, 3.94, 32.1], [4.83, 0.52, 31.8], [2.48, 3.21, 31.9], [3.31, 4.71, 31.09], [3.81, 2.1, 30.96], [4.83, 3.74, 30.2], [2.4, 0.75, 30.31], [1.38, 2.5, 29.73], [0.67, 5.45, 29.96]], "relaxed_positions_A": [[0.0, 0.0, 6.61], [4.13, 3.6, 6.59], [0.8, 2.02, 6.59], [2.46, 2.81, 7.82], [1.62, 4.89, 7.79], [3.3, 0.74, 7.79], [0.0, 0.0, 9.22], [4.08, 3.56, 9.19], [0.84, 2.07, 9.19], [2.46, 2.81, 10.54], [1.62, 4.89, 10.53], [3.3, 0.73, 10.53], [0.0, 0.0, 11.88], [4.08, 3.55, 11.88], [0.84, 2.08, 11.88], [2.46, 2.81, 13.23], [1.62, 4.89, 13.23], [3.3, 0.73, 13.23], [0.0, 0.0, 14.59], [4.08, 3.55, 14.59], [0.84, 2.08, 14.59], [2.46, 2.81, 15.94], [1.62, 4.89, 15.94], [3.3, 0.73, 15.94], [0.0, 0.0, 17.3], [4.08, 3.55, 17.3], [0.84, 2.08, 17.3], [2.46, 2.81, 18.66], [1.62, 4.89, 18.66], [3.3, 0.73, 18.66], [0.0, 0.0, 20.01], [4.08, 3.55, 20.01], [0.84, 2.08, 20.01], [2.46, 2.81, 21.37], [1.62, 4.89, 21.37], [3.3, 0.73, 21.37], [0.0, 0.0, 22.72], [4.08, 3.55, 22.72], [0.84, 2.08, 22.72], [2.46, 2.81, 24.06], [1.61, 4.89, 24.07], [3.3, 0.74, 24.07], [4.91, 5.63, 25.43], [4.08, 3.55, 25.4], [0.83, 2.07, 25.39], [2.44, 2.8, 26.71], [1.6, 4.88, 26.78], [3.32, 0.74, 26.86], [0.06, 5.6, 28.16], [3.94, 3.56, 28.08], [0.91, 2.15, 28.17], [1.72, 3.05, 47.33], [0.85, 0.15, 47.22], [0.08, 2.04, 46.91], [2.23, 4.71, 46.82], [3.43, 0.72, 46.33], [3.98, 3.71, 46.17], [4.75, 5.24, 45.44], [2.5, 2.3, 45.45], [1.6, 4.46, 45.09], [0.66, 1.57, 44.97], [4.17, 5.36, 43.69], [3.24, 2.51, 43.55], [2.41, 4.47, 43.24], [4.9, 1.71, 43.28], [0.91, 3.17, 42.55], [1.48, 0.52, 42.45], [2.41, 1.96, 41.69], [4.9, 4.83, 41.68], [4.05, 1.15, 41.45], [3.09, 3.98, 41.23], [1.76, 2.08, 39.96], [0.8, 4.92, 39.74], [4.87, 1.23, 39.51], [2.44, 4.1, 39.5], [3.37, 5.55, 38.74], [3.93, 2.89, 38.64], [4.86, 4.34, 37.87], [2.44, 1.59, 37.86], [1.59, 3.52, 37.63], [0.63, 0.73, 37.41], [4.22, 4.46, 36.14], [3.25, 1.67, 35.92], [2.41, 3.6, 35.69], [4.9, 0.86, 35.68], [0.91, 2.27, 34.91], [1.49, 5.31, 34.83], [2.41, 1.12, 34.06], [4.93, 3.94, 34.01], [4.07, 0.33, 33.8], [3.1, 3.08, 33.62], [1.74, 1.27, 32.33], [0.79, 3.92, 32.11], [4.83, 0.51, 31.86], [2.46, 3.15, 31.91], [3.32, 4.67, 31.13], [3.82, 2.08, 30.96], [4.81, 3.71, 30.18], [2.5, 0.68, 30.18], [1.4, 2.54, 29.76], [0.67, 5.46, 29.92]], "largest_force_eV_per_A": 0.051}, "notes_on_the_results": {"warnings": ["Alone, the slab of FeP₂ has states deep in its gap, as a face that isn't fully reconstructed does. Its bare levels, the dipole and the work may therefore be far from a real surface's, and so may the line-up where the crystals hardly bond.", "In the slab of MnTiO₃, the elements' potentials have shifted from the bulk's by amounts that differ by 0.28 eV, and their mean places its edges.", "The joined cell has next to no gap in r²SCAN, so the offsets depend on how the states there are filled."]}, "run_times": ["structure search with the learned potential PET-MAD and D3 (101 atoms): 192 s on 16 vCPUs (AMD EPYC).", "r²SCAN+rVV10 potentials and edges of a bulk crystal in our DFT code, 2 runs (6 to 10 atoms): 7 to 14 s each on 16 vCPUs (AMD EPYC).", "HSE06 band edges of a bulk crystal in our DFT code, 2 runs (6 to 10 atoms): 6 to 20 s each on 16 vCPUs (AMD EPYC).", "r²SCAN+rVV10 relaxation of a slab in our DFT code, 3 runs (50 to 101 atoms): 153 to 1,929 s each on 16 vCPUs (Intel Xeon).", "r²SCAN+rVV10 single point of a slab in our DFT code, 3 runs (50 to 101 atoms): 30 to 352 s each on 16 vCPUs (Intel Xeon)."]}